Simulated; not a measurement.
{"formula": "Fr2Ga2As2Se", "space_group": "C2/m", "property": "band gap", "method": {"name": "HSE06, without phonons or spin–orbit coupling, but for the values that name the coupling", "program": "dft", "known_error": "In our tests on 150 semiconductors to which it gave 1 to 4 eV, HSE06 missed the measured gap by 0.3 eV on average, and was up to about 1 eV too narrow in ionic ones."}, "notes": ["HSE06's band edges were sought on its k-mesh, at points where the ground state's bands lie at or near their edges, and where its own levels pointed to a narrower gap. So a place that symmetry doesn't fix is usually taken from those bands, and is only rough.", "The change that spin–orbit coupling makes to the gap is from HSE06 made self-consistent with it.", "In our tests on 16 gaps under 4 eV, HSE06 with the coupling was 0.2 eV narrower than measured on average, and it can be 1 eV narrower in an ionic crystal.", "Coordinates of k are in the reciprocal axes of the conventional cell.", "The remaining notes are on the crystal's structure and ground state.", "Nearly all the compounds of Fr from which the hull is built are copies of like elements' compounds, so a missing competing phase is likelier than usual."], "values": {"band_gap_eV": 1.05, "gap_type": "indirect", "valence_top_at": "Γ", "conduction_bottom_at": "near k = (0.89, 0, −0.36)", "least_direct_gap_eV": 1.3, "least_direct_gap_at": "near k = (0.75, 0, −0.29)", "band_gap_with_spin_orbit_eV": 0.97, "least_direct_gap_with_spin_orbit_eV": 1.21}, "structure": {"cell": {"a": 13.963, "b": 4.117, "c": 9.135, "beta": 122.58}, "sites": [["Fr", "4i", 0.4243, 0, 0.6431], ["Ga", "4i", 0.1937, 0, 0.0591], ["As", "4i", 0.1957, 0, 0.7832], ["Se", "2a", 0, 0, 0]], "relaxed_in": "r²SCAN+rVV10", "starting_structure": "a guess, made by putting other elements into a known structure and scaling its cell"}, "ground_state": {"method": "r²SCAN+rVV10", "program": "dft", "energy_above_hull_meV_per_atom": 81, "band_gap_eV": 0.69, "band_gap_with_spin_orbit_eV": 0.63, "magnetic_order": "none"}, "run_times": {"this_property": ["HSE06 single point with band energies, 2 runs (7 atoms): 15 s (24 k-points, bands at 2 k-points) and 31 s (81 k-points, bands at 5 k-points) on 16 vCPUs (Intel Xeon).", "HSE06+SOC single point with band energies (7 atoms, 24 k-points, bands at 2 k-points): 8.0 min on 32 vCPUs (Intel Xeon).", "Together these used 4.4 vCPU-hours."]}}